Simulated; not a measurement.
{"material": "Fm-3m La(100) on P-1 HfZrO₄(001) [baddeleyite (001)]", "family": "metals on semiconductors and insulators", "design": {"substrate": "HfZrO4", "film": "La Fm-3m", "fit": 1}, "method": "One abrupt interface between two stoichiometric slabs in vacuum, at 0 K, with the film strained to the substrate. Indices are on the axes of each space group's standard setting. Each crystal was relaxed beforehand in r²SCAN+rVV10 in VASP. The learned potential PET-MAD ranked its faces and endings, and with D3 chose the arrangement, and but for magnetic metals and some other magnets set the film's thinning and inner displacements and each slab's far face, which DFT holds as they are. r²SCAN+rVV10 in our DFT code (PAW, 480 eV, dipole correction) relaxed up to 6 Å on each side of the interface, and the same atoms of each slab alone, for up to three pairs of endings. The values are those of the pair with the highest work of separation less the cost of its two cuts, which is the potential's less what the bare slabs gain in DFT. Band edges are those of the unstrained bulk crystals in HSE06, plus any spin–orbit shift from r²SCAN in VASP, lined up by the atoms' potentials in each slab's middle, and followed to the interface along any field there.", "check_against_measurements": {"summary": "The barriers were compared with published measurements on 249 pairs, whatever face was measured and with a pair's two barriers related by its measured gap, and were 0.45 eV off for electrons and 0.53 for holes (root mean square), with the largest misses on wide gaps. Their differences between two substrates under one metal beat predicting none, though for electrons only narrowly without the gaps of over 5 eV, but those between two metals on one substrate didn't: they were 0.44 eV off against 0.38, though 70% of those measured at 0.2 eV or more had the right sign. The works were compared with those of 62 pairs, mostly from liquid drops on ceramics or glass and then raised by 28% (the median by which the solid metals' calculated surface energies exceed their liquids' measured surface tensions), and were 0.76 J/m² too high on average, most of all on nitrides, SiC and diamond, and their differences were worse than predicting none (1.04 against 0.54 J/m²). The dipole is unchecked. Where two metals' barriers were calculated to differ by 0.65 eV or more, the measured difference was typically a third of that, so a ranking of metals is the calculation's, and may not hold in real contacts. The 25 electron barriers that were calculated at 0.6 eV or less, with 1.5 eV or more for holes, were 0.5 eV too low on average. About a fifth of the library was added after this comparison: most of its magnets, ordered alloys and semimetals, every crystal of over 24 atoms, and those with Pr, Nd or a noble gas. Eleven electron barriers with those metals, seven of them Cr's, were then 0.77 eV off, or 0.43 without Cr on BN, which was 2.2 eV too low. Three more were stopped unfinished.", "properties": {"electron barrier": {"bar": "missed, with an error in a change of substrate of 0.63 eV, against a bar of 0.40 and 1.31 for predicting no change", "least_change_taken_as_resolved": "0.65 eV"}, "hole barrier": {"bar": "missed, with an error in a change of substrate of 0.80 eV, against a bar of 0.40 and 1.71 for predicting no change", "least_change_taken_as_resolved": "0.8 eV"}}, "failed": {"a barrier's change between two metals on one substrate": "an error of 0.44 eV, against a bar of 0.40 and 0.38 for predicting no change", "work of separation": "an error in a change of 1.04 J/m², against a bar of 0.45 and 0.54 for predicting no change"}}, "known_limit": "Against measurements of liquid metals on crystals with a gap, this method's works of separation did worse than predicting no change. They are those of ideal, clean faces, and can be many times the measured ones, above all on diamond, SiC and nitrides.", "warnings": ["HfZrO₄ is a small ordered cell, which stands for a crystal whose mixed atoms are usually disordered. Its gap and band edges may differ from a random one's by a few tenths of an eV.", "Nothing tests how far the two crystals would react in time, or whether this interface could be grown. Other faces, endings or oxygen contents can give very different values."], "caution": "Some of these results are doubtful; see the notes after them.", "substrate": {"formula": "HfZrO4", "space_group": "P-1", "lattice_lengths_A": [5.118, 5.194, 5.295], "face": "(001)", "cells_in_the_ending": 1, "outer_planes_before_relaxing": "O, ZrO at 0.8 Å, HfO at 1.6 Å, O₂ at 2.5 Å (the cut goes through a plane of O₂, and leaves it partly filled, with O)", "on_the_relaxed_bare_face": "each element's outermost atom lies at a depth of 0.0 Å for O, 0.9 Å for Zr and 1.2 Å for Hf", "hse06_gap_eV": 5.37, "r2scan_rvv10_gap_without_spin_orbit_coupling_eV": 4.29, "spin_orbit_coupling_included": true, "bare_ionisation_energy_eV": 8.3, "bare_electron_affinity_eV": 2.93}, "film": {"formula": "La", "space_group": "Fm-3m", "lattice_lengths_A": [5.255, 5.255, 5.255], "face": "(100)", "cells_in_the_ending": 1, "outer_planes_before_relaxing": "La, La at 2.6 Å", "note": "The lattice lengths are the unstrained crystal's, and the bare levels the strained film's.", "bare_work_function_eV": 2.91}, "fit": "2 cells of La(100) on 1 of HfZrO₄(001), with [010] along [100], in 26.6 Å² and 58 atoms; the film is strained by −1.1% and −2.6% in the plane and +4.3% along its normal", "values": {"electron_barrier_eV": 0.91, "hole_barrier_eV": 4.46, "work_of_separation_J_per_m2": 2.33, "shortest_distance_across_A": 2.41, "interface_dipole_eV": -0.93}, "standard_errors": {"work_of_separation_J_per_m2": 0.02, "electron_barrier_eV": 0.03, "hole_barrier_eV": 0.03, "interface_dipole_eV": 0.06}, "definitions": {"electron_barrier_eV": "The substrate's conduction edge less the Fermi level.", "hole_barrier_eV": "The Fermi level less the substrate's valence edge.", "work_of_separation_J_per_m2": "The energy to part the interface into two relaxed slabs, with the film still strained.", "shortest_distance_across_A": "The shortest distance between an atom of the substrate and one of the film.", "interface_dipole_eV": "How far joining raises the film's levels against the substrate's, from where a common vacuum level puts them.", "standard_errors": "Rough allowances for tied endings, a field in a slab, charge in r²SCAN's bands or a semimetal's gap on the k-mesh. They aren't statistical, and leave out the method's own error."}, "search": ["the learned potential PET-MAD, with D3's dispersion, relaxed 32 placings of 2 pairs of endings, and has a work of separation of 2.37 J/m² for this one", "HfZrO₄ ends, before relaxing and in one cell of its face, in O, ZrO at 0.8 Å, HfO at 1.6 Å, O₂ at 2.5 Å (the cut goes through a plane of O₂, and leaves it partly filled, with O)", "HfZrO₄'s indices are on its ordered cell's axes, and its (001) is the (001) face of its parent baddeleyite"], "other_endings": ["in the same DFT with HfZrO₄ ending in O, HfO at 0.8 Å, ZrO at 1.5 Å, O₂ at 2.5 Å (the cut goes through a plane of O₂, and leaves it partly filled, with O), which ranks 0.01 J/m² behind: electron barrier 0.96 eV, hole barrier 4.40 eV, dipole −1.05 eV and work of separation 2.37 J/m², with a bare ionisation energy of 8.36 eV for HfZrO₄ and La–O nearest across (its joined cell's furthest atom, of O, moved 0.40 Å)", "another pair of endings ties with the first, in this ranking or in the potential's alone, so its values could have come first"], "bonding": "shortest distance across 2.41 Å (La–O, the film's atom first); contacts within 1.17 times their covalent radii and 0.7 Å of both atoms' shortest: La–O 15.0 per nm² at 2.41–2.69 Å", "structure": {"cell_A": [[5.118, 0.0, 0.0], [0.012, 5.194, 0.0], [0.0, 0.0, 46.08]], "symbols": "O O Zr Hf O O O O Hf Zr O O O O Zr Hf O O O O Hf Zr O O O O Zr Hf O O O O Hf Zr O O O O Zr Hf O O O O Hf Zr O O La La La La La La La La La La", "substrate_atoms": 48, "positions_from_the_learned_potential_A": [[2.81, 3.72, 6.69], [5.11, 1.07, 7.03], [1.57, 5.01, 7.58], [3.94, 2.48, 7.87], [0.36, 3.68, 8.35], [2.36, 1.36, 8.75], [2.75, 4.0, 9.26], [4.69, 1.72, 9.79], [1.27, 2.86, 10.17], [3.51, 0.26, 10.55], [0.07, 4.31, 10.91], [1.92, 1.36, 11.51], [2.39, 3.86, 11.82], [4.22, 0.89, 12.51], [0.84, 5.0, 12.78], [3.05, 2.41, 13.21], [4.78, 3.48, 13.49], [1.48, 1.3, 14.19], [1.98, 3.94, 14.41], [3.81, 1.76, 15.11], [0.41, 2.83, 15.39], [2.62, 0.24, 15.81], [4.36, 4.34, 16.09], [1.04, 1.37, 16.8], [1.56, 3.86, 17.02], [3.35, 0.88, 17.73], [5.09, 4.99, 18.01], [2.19, 2.4, 18.43], [3.91, 3.47, 18.71], [0.62, 1.28, 19.41], [1.12, 3.93, 19.63], [2.94, 1.75, 20.33], [4.67, 2.82, 20.61], [1.76, 0.23, 21.04], [3.5, 4.33, 21.31], [0.19, 1.34, 22.04], [0.7, 3.85, 22.29], [2.53, 0.92, 22.96], [4.22, 4.98, 23.23], [1.31, 2.38, 23.65], [2.98, 3.56, 24.07], [4.9, 1.26, 24.61], [0.24, 3.87, 24.91], [2.17, 1.64, 25.63], [3.8, 2.81, 25.89], [0.94, 0.15, 26.18], [2.52, 4.12, 26.89], [4.79, 1.5, 27.18], [1.12, 2.8, 39.39], [1.12, 0.2, 36.99], [1.13, 2.81, 34.16], [1.12, 0.21, 31.53], [1.1, 2.85, 28.62], [3.67, 0.2, 39.39], [3.68, 2.8, 36.99], [3.68, 0.21, 34.16], [3.67, 2.82, 31.56], [3.73, 0.05, 28.75]], "relaxed_positions_A": [[2.81, 3.72, 6.69], [5.11, 1.07, 7.03], [1.57, 5.01, 7.58], [3.94, 2.48, 7.87], [0.36, 3.68, 8.35], [2.36, 1.36, 8.75], [2.75, 4.0, 9.26], [4.69, 1.72, 9.79], [1.27, 2.86, 10.17], [3.51, 0.26, 10.55], [0.07, 4.31, 10.91], [1.92, 1.36, 11.51], [2.39, 3.86, 11.82], [4.22, 0.89, 12.51], [0.84, 5.0, 12.78], [3.05, 2.41, 13.21], [4.78, 3.48, 13.49], [1.48, 1.3, 14.19], [1.98, 3.94, 14.41], [3.81, 1.76, 15.11], [0.41, 2.83, 15.39], [2.62, 0.24, 15.81], [4.36, 4.34, 16.09], [1.04, 1.37, 16.8], [1.56, 3.86, 17.02], [3.35, 0.88, 17.73], [5.09, 4.99, 18.01], [2.19, 2.4, 18.43], [3.91, 3.47, 18.71], [0.62, 1.28, 19.41], [1.12, 3.93, 19.63], [2.94, 1.75, 20.33], [4.67, 2.82, 20.61], [1.76, 0.23, 21.04], [3.5, 4.33, 21.31], [0.2, 1.35, 22.01], [0.69, 3.85, 22.27], [2.52, 0.92, 22.94], [4.23, 4.98, 23.24], [1.33, 2.38, 23.67], [2.99, 3.56, 24.03], [4.9, 1.26, 24.58], [0.24, 3.88, 24.9], [2.16, 1.67, 25.6], [3.81, 2.83, 25.9], [0.96, 0.14, 26.2], [2.52, 4.12, 26.84], [4.76, 1.51, 27.15], [1.11, 2.8, 39.55], [1.11, 0.2, 37.15], [1.12, 2.81, 34.31], [1.11, 0.3, 31.58], [1.01, 2.85, 28.68], [3.66, 0.2, 39.55], [3.67, 2.8, 37.15], [3.67, 0.21, 34.31], [3.69, 2.76, 31.67], [3.72, 0.03, 28.74]], "largest_force_eV_per_A": 0.07}, "notes_on_the_results": {"warnings": ["HfZrO₄'s bare levels, and so the dipole, are those of its partly filled plane, and may be far from a real surface's. So may the line-up, where the crystals hardly bond."]}, "run_times": ["structure search with the learned potential PET-MAD and D3 (58 atoms): 112 s on 16 vCPUs (Intel Xeon).", "r²SCAN+rVV10 potentials and edges of a bulk crystal in our DFT code (12 atoms): 6 s on 16 vCPUs (AMD EPYC).", "HSE06 band edges of a bulk crystal in our DFT code (12 atoms): 9 s on 16 vCPUs (AMD EPYC).", "r²SCAN+rVV10 relaxation of a slab in our DFT code, 4 runs (48 to 58 atoms): 43 to 314 s each on 16 vCPUs (AMD EPYC, Intel Xeon).", "r²SCAN+rVV10 single point of a slab in our DFT code, 4 runs (48 to 58 atoms): 40 to 104 s each on 16 vCPUs (AMD EPYC, Intel Xeon).", "r²SCAN+rVV10 relaxation of a slab in our DFT code (10 atoms): 46 s on 16 vCPUs (AMD EPYC).", "r²SCAN+rVV10 single point of a slab in our DFT code (10 atoms): 33 s on 16 vCPUs (Intel Xeon)."]}